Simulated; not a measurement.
{"capacitor": "A film of polar (Pca2₁) Hf₀.₅Zr₀.₅O₂ (001), 8 cation planes thick, at the polar bulk's lattice, between Zr(0001) electrodes, polarised upwards, with one O moved from the film's outermost layer into the electrode at the top face", "model": "It's a periodic stack at 0 K, which starts as one domain with abrupt, coherent interfaces, though the search may move their outermost anions. One slab of the electrode joins the film's top to the next image's bottom, which shorts the capacitor. The cell's area is 79.2 Å², each plane has 6 of the film's cations, and the electrodes are strained onto it. The alloy is one ordered arrangement, with the same composition in every layer, so its gap can differ from a random alloy's. Unless a change is named, the film starts stoichiometric, with each face ending in half of a plane of O, one for each outermost cation. Polarisation is counted from the cubic fluorite's, with every O kept between its two planes of cations.", "method": "Plane-wave PAW DFT in VASP 6.6.1 at 520 eV, with 2 irreducible k-points, Gaussian smearing of 0.15 eV and no spin. For each face the learned potential PET-MAD proposed structures, from a basin-hopping search of the registry and the outermost atoms' places, at one orientation of the electrode. Where it found several low ones, they were ranked by three DFT steps each, in a film of 6 cation planes whose middle was held as in the bulk. The whole stack's atoms and its third cell vector were then relaxed in r²SCAN+rVV10, with PET-MAD proposing the steps. Every other method is a single point on that structure. In that relaxed stack PET-MAD tried 18 anions to take and 24 places for the atom. After three DFT steps its best starts had 0.20 eV, 0.77 eV and 0.00 eV over the one that was relaxed in r²SCAN+rVV10, as a neutral cell. The defect repeats every 79 Å² (1.3×10¹⁴ cm⁻²), with its nearest image 5.2 Å away. A defect can trade electrons with the electrodes, and a charged one is then a sheet of charge, which can cost more than a dilute one would. No atom enters or leaves the cell. Where atoms took each other's sites, the defect is given where it ended. The emptied site is carried with the cation planes beside it. The bands' shifts are those of the electrostatic potential at the cations. A barrier is the distance from the Fermi level to the film's band edge, extrapolated to its outermost cations along the straight line of the electrostatic potential at its middle's atoms, whose slope is the field. In a polar (001) fluorite that line is fitted with a tail from each face, which falls to 31% a plane, so its field is the one that the middle would have without the faces' distortions. r²SCAN+rVV10's edges are those of a crystal that repeats the film's middle, on a Γ-centred mesh and without spin–orbit coupling. A layer's offset is null where it lacks a fifth or more of the bulk's anions. The outermost layer has the O on both sides of the outermost cations.", "known_errors": "Against measurements of which electrode takes more oxygen from Hf₀.₅Zr₀.₅O₂, three of four pairs are in the right order, which just misses our mark. TiN rightly comes before RuO₂, Mo and Pt, but W wrongly comes after Pt, by 0.3 eV (9%). Faces of nearly the same energy can have very different barriers, and the search can miss a lower one. Between HfO₂, Hf₀.₅Zr₀.₅O₂ and ZrO₂ on one electrode, beyond the usual shift between those films, 30% of the barriers differed by over 0.25 eV (14% of their mean), and the worst by 2.5 eV, which can reverse the change on switching. So such a difference may come from the face that was found, and not from the film or electrode.", "numerical_checks": "The relaxation took 7 DFT points, and left a largest force of 0.016 eV/Å. A single point with spin ended with no moment over 0.05 µB.", "doubts": ["The electrode is strained by up to 6.6%.", "Some of these results are doubtful; see the notes after them."], "the_film's_bulk": {"lattice": "stress-free", "atoms_in_its_cell": 12, "that_cell's_r²SCAN+rVV10_edges_A": [5.245, 5.035, 5.057], "angles_deg": [90.0, 90.0, 90.0], "gaps_eV": {"r²SCAN+rVV10": 4.59, "PBEsol": 4.03, "LDA": 3.97, "RPBE": 4.14, "TASK": 5.33, "HSE06": 5.75}, "the_polar_phase's_r²SCAN+rVV10_polarisation_across_the_film_uC_per_cm2": 54.7, "its_PBEsol_optical_permittivity": 5.22}, "the_electrodes": {"crystal": "hcp Zr", "face": "Zr(0001)", "r²SCAN+rVV10_bulk_a_b_c_A": [3.236, 3.236, 5.14], "principal_strains_to_fit_the_film_percent": [-6.4, -6.6], "atomic_planes": 4, "atoms_in_its_first_plane": {"Zr": 10}}, "energy_to_make_it_eV": {"r²SCAN+rVV10": -0.23, "PBEsol": -0.43, "LDA": -0.59, "RPBE": 0.01, "the_methods_agree_in_sign": "too close to tell", "PBEsol_on_a_finer_k-mesh": -0.45}, "without_the_defect": {"outcome": "It stays polar, with 111% of the bulk's polarisation across its middle.", "r²SCAN+rVV10_barriers_at_the_bottom_and_top_eV": {"for_electrons": [0.84, 1.44], "for_holes": [3.77, 3.17]}, "r²SCAN+rVV10_upward_field_MV_per_cm": 3.4}, "r²SCAN+rVV10_surroundings": {"the_emptied_site": {"height_above_the_bottom_cation_plane_A": 18.23, "its_nearest_atoms_before_A": "Hf 2.04; Zr 2.08; Zr 2.19; Zr 2.37; O 2.64; O 2.74; O 2.75; O 2.81", "and_after_A": "Zr 2.01; Hf 2.03; O 2.19; Zr 2.20; Zr 2.46; O 2.66; O 2.74; O 2.94"}, "the_moved_or_added_atom": {"height_above_the_bottom_cation_plane_A": 21.2, "its_nearest_atoms_A": "Zr 2.19; Zr 2.23; Zr 2.26; Zr 2.27; Zr 2.29; Zr 2.30", "Bader_charge_e": -1.49, "depth_past_the_electrode's_first_plane_of_metal_A": 1.06}, "electrons_that_the_electrode's_own_atoms_gain_at_the_bottom_and_top_by_Bader": [-0.02, -0.99], "cation_planes_from_the_bottom": {"height_A": [0.0, 2.48, 5.01, 7.53, 10.06, 12.58, 15.09, 17.48], "cations'_offset_above_their_layer's_anions_A": [null, 0.31, 0.31, 0.31, 0.31, 0.32, 0.32, null], "that_offset_in_the_bulk_A": [0.29, 0.29, 0.29, 0.29, 0.29, 0.29, 0.29, 0.29], "states_at_the_Fermi_level_per_eV_and_cation": [0.21, 0.0094, 0.0008, 0.00013, 0.00027, 0.0033, 0.032, 0.29], "cations'_mean_Bader_charge_e": [2.22, 2.66, 2.67, 2.67, 2.67, 2.67, 2.65, 1.89], "that_offset_without_the_defect_A": [null, 0.32, 0.32, 0.32, 0.32, 0.32, 0.33, null], "the_defect's_shift_of_the_bands_against_the_Fermi_level_eV": [-0.02, -0.06, -0.09, -0.12, -0.14, -0.18, -0.19, -0.08]}}, "r²SCAN+rVV10_structure": {"formula": "O96Hf24Zr64", "cell_A": [[5.245, 0.0, 0.0], [0.005, 15.105, 0.0], [1.979, 7.054, 31.223]], "only_these_atoms_are_printed": "those within 4.5 Å of the defect", "the_emptied_site_x_y_z_A": [3.74, 1.93, 18.23], "atoms_x_y_z_A": "Zr 2.40 3.08 15.01; Hf 4.96 0.21 15.10; O 1.08 1.73 15.92; O 3.76 1.61 16.06; O 1.14 4.34 16.20; O 3.90 4.08 16.24; O 3.70 14.15 16.43; O 1.08 14.44 16.45; Hf 0.00 2.94 17.31; Zr 2.47 0.62 17.38; Hf 5.17 13.00 17.45; Zr 2.57 5.22 17.51; O 1.08 1.51 18.71; O 3.73 6.74 18.72; Zr 2.25 3.21 19.70; Zr 4.81 5.09 19.79; Zr 1.98 6.68 20.15; Zr 4.79 1.81 20.16; Zr 2.03 0.16 20.38; Zr 4.63 13.87 20.45; O 3.92 3.52 21.20; Zr 3.00 5.06 22.52; Zr 2.94 2.00 22.61; Zr 0.39 3.52 22.69; Zr 0.25 6.55 22.78; Zr 0.32 0.45 23.04; Zr 4.04 3.41 25.28"}, "notes_on_the_results": {"doubts": ["In this stack, the bottom electrode's planes 1, 2 and 3, counted from the film, rearranged, with atoms up to 0.5 Å (rms) from its crystal's sites.", "In this stack, the top electrode's planes 1, 2 and 3, counted from the film, rearranged, with atoms up to 0.5 Å (rms) from its crystal's sites.", "In the capacitor that it's compared with, the bottom electrode's planes 1, 2 and 3, counted from the film, rearranged, with atoms up to 0.5 Å (rms) from its crystal's sites.", "In the capacitor that it's compared with, the top electrode's planes 1, 2 and 3, counted from the film, rearranged, with atoms up to 0.5 Å (rms) from its crystal's sites."]}, "run_times": ["r²SCAN+rVV10 relaxation of the film's bulk crystal in VASP (12 atoms): 974 s on 32 vCPUs (AMD EPYC).", "r²SCAN+rVV10, PBEsol, LDA, RPBE, TASK band edges of the film's bulk crystal in VASP (12 atoms): 110 s on 32 vCPUs (AMD EPYC).", "HSE06 band edges of the film's bulk crystal in VASP (12 atoms): 2,856 s on 32 vCPUs (AMD EPYC).", "r²SCAN+rVV10 Berry phases and PBEsol optical permittivity of the film's bulk crystal in VASP (12 atoms): 1,084 s on 32 vCPUs (AMD EPYC).", "r²SCAN+rVV10 relaxation of an electrode's bulk crystal in VASP (2 atoms): 716 s on 16 vCPUs (AMD EPYC).", "search for an interface's structure with the learned potential PET-MAD, 2 runs (112 atoms): 458 to 530 s each on 32 vCPUs (AMD EPYC, Intel Xeon).", "first relaxation of a capacitor with the learned potential PET-MAD, 8 runs (148 to 184 atoms): 21 to 42 s each on 8 vCPUs (AMD EPYC, Intel Xeon).", "r²SCAN+rVV10 relaxation of a capacitor in VASP, with steps from PET-MAD, 13 runs (148 to 184 atoms): 1,615 to 6,374 s each on 32 vCPUs (AMD EPYC, Intel Xeon).", "search for a defect's site with the learned potential PET-MAD (184 atoms): 365 s on 32 vCPUs (AMD EPYC).", "r²SCAN+rVV10 single point of a capacitor in VASP, with Bader charges by critic2, 2 runs (184 atoms): 1,573 to 2,306 s each on 32 vCPUs (AMD EPYC, Intel Xeon).", "PBEsol, LDA, RPBE single points of a capacitor in VASP, 2 runs (184 atoms): 1,791 to 2,058 s each on 32 vCPUs (AMD EPYC, Intel Xeon).", "PBEsol single point of a capacitor in VASP, 2 runs (184 atoms): 1,007 to 1,421 s each on 32 vCPUs (AMD EPYC, Intel Xeon).", "r²SCAN+rVV10 single point of a capacitor with spin in VASP, 2 runs (184 atoms): 3,257 to 3,758 s each on 32 vCPUs (AMD EPYC).", "TASK single point of a capacitor in VASP (184 atoms): 2,832 s on 32 vCPUs (AMD EPYC).", "r²SCAN+rVV10 band edges and Berry phase of a crystal that repeats the film's middle in VASP (12 atoms): 110 s on 32 vCPUs (AMD EPYC)."]}